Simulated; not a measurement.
{"property": "local vibrational modes of a defect", "host": "cubic BN", "formula": "BN", "defect": "a vacancy of B paired with an interstitial H", "symbol": "v_B–H_i", "charge": "-1", "space_group_of_the_host": "F-43m", "series": ["Local modes of an interstitial H paired with another defect, in cubic BN", "Local modes of v_B–H_i in cubic BN, by charge", "Local modes of v_B–H_i(-1) across hosts"], "method": "Every value is calculated by DFT, and not measured, in the plane-wave PAW program VASP 6.6.1, and is in the meta-GGA r²SCAN unless it's under another method's name. The cell has 96 sites, on the lattice of r²SCAN in our DFT code, with one mean-value k-point, a cutoff of 500 eV and the PAW files B_GW, H_GW and N_GW_new. Its charge has a uniform background, and its forces no correction for that. Each run began with a rough one in PBEsol, from neutral atoms, whose mismatch in charge can set off a BRMIX warning there. The form and spin that it starts from were the lowest at this charge in HSE06, in a search of many sites, shapes and spins in our DFT code, on an earlier build, in which this charge is stable for some Fermi levels. That leaves out states whose carrier spreads into the host's bands. Such a search misses a lower form in about 4% of cases. r²SCAN relaxed that start, and moved the light atom (H#1) by ±0.02 Å along three axes. The other force constants began as the perfect supercell's in r²SCAN, with guessed springs for new bonds. Those that a local mode needs were then calculated, by further moves along it, until at least 95% of it lay along calculated moves. That analysis is by our own code. To compare methods, the screened hybrid HSE06 and the GGAs PBEsol and RPBE were each set to relax the defect in that cell, and to move it there along the highest of those modes, up to three (only the highest of a degenerate set), allowing for a small change in their shape. All keep that one lattice. Each method's own would change its values. A stretch's anharmonic levels solve Schrödinger's equation on r²SCAN's curve along that mode alone. That leaves out its coupling to bends, rotation and the neighbours' own motion, which matters most for H between two atoms or in a strong hydrogen bond. There is no dispersion term, spin–orbit coupling, temperature or zero-point expansion of the lattice.", "lab_check": "For modes of H, r²SCAN passed a check against 43 measured lines, mostly stretches, in Si, Ge, III–V and II–VI compounds and oxides. Taking the anharmonic fundamental where one is given, it was 3.3% off on average and 12% at worst, and its changes between defects in one host were 15% off, with the right sign in all 61 that were over 3%. Ten of those stretches have only a harmonic value, which was 5% too high on average. With the same anharmonic shifts, HSE06 was about 4% off (mostly too high), PBEsol 6% (mostly too low) and RPBE 3%. Over both H and heavier atoms, 45 isotope shifts were 4.6% off. Most of the measured lines were read in abstracts, reviews and tables, and no mode in a gap of the host's bands was among them.", "known_error": "In 95 defects in oxides, nitrides and other crystals with wide gaps, a cell of about twice this size changed local modes by 0.5% on average and 2.6% at most, but for one that relaxed otherwise. A 2×2×2 k-mesh changed those of about 120 defects by 0.2% on average and 3% at most. Harder PAW files at 950 eV changed 115 defects' modes by 0.5% on average and 7% at most. Moving every atom changed three defects' by at most 0.2%. A mode near a band's edge can count as local in one cell and not in another, and one can be missed if it's weakly localised, above all in a gap, or if it lies mostly on a displaced neighbour. Under 1,000 cm⁻¹ HSE06's values, which come from its forces, are now and then rough. ", "definitions": "A local mode here lies outside the perfect crystal's phonon bands (over 1% above their top, or in a gap and 2.5% clear of them), and has at least 30% of its kinetic energy on the light atoms and their neighbours. The defect's other atoms may have modes of their own, which are given apart, and only where they were calculated and lie over 2% above the bands. The point group is that of the atoms within about 3 Å of the defect, to 0.05 Å. Modes that it makes degenerate are given as one, at their mean, since the cell's shape and its k-points can split them, and can lower the point group too. Wavenumbers are harmonic unless they're called anharmonic, and are for each element's commonest isotope. Whether a mode shows in infrared absorption or Raman scattering isn't calculated. A light atom's force constants and own wavenumbers are with every other atom held, along its three principal axes, and aren't lines of a spectrum. Its quartiles are those of the wavenumbers among which its kinetic energy along that axis is shared once all atoms move. Inside the host's bands these are rough, since they rest mostly on the perfect crystal's force constants, and are no sharp lines. A small v is a vacancy.", "structure_in_r²SCAN": {"shape": "One H lies between the sites, with 1 N at 1.04 Å. A 4-fold site of B is empty, 0.62 Å from the H.", "point_group": "C1, but within 0.15 Å of C3v", "atoms_Å": {"H#1": "0.000 0.000 0.000", "N#2": "0.551 0.641 0.603", "N#3": "0.559 -1.263 -1.325", "N#4": "-1.403 0.670 -1.340"}, "largest_force_left_eV/Å": 0.004}, "electrons_in_r²SCAN": {"net_spin_μB": 1, "moments_in_the_atoms'_spheres_μB": {"N#3": 0.06, "N#4": 0.39}, "least_gap_within_one_spin_at_the_k_point_eV": 0.28, "energies_of_other_net_spins_above_it_unrelaxed_eV": {"3 μB": 4.8}}, "top_of_the_host's_phonon_bands_in_r²SCAN": "1312 cm⁻¹, from the force constants of a perfect cell of 216 sites. Those lack the long-range field of the longest longitudinal optical waves, which may lie higher, or in a gap. Without that field a gap among the optical bands can also close, and a mode in it then isn't listed.", "local_modes": [{"r²SCAN_wavenumber_cm⁻¹": 3043, "degeneracy": 1, "lies": "132% above the host's phonon bands", "motion": "It mainly stretches N#2–H#1.", "shares_of_its_kinetic_energy": {"H#1": 0.93, "N#2": 0.06}, "moves_for_a_longest_of_1": {"H#1": "-0.57 -0.59 -0.58", "N#2": "0.04 0.04 0.04"}, "changes_of_bonds_with_those_moves": {"H#1–N#2": 1.07}, "direction_of_H#1's_move": "1° from a ⟨111⟩ direction", "isotopes_in_r²SCAN": [{"change": "D in place of H at H#1", "wavenumber_cm⁻¹": 2227, "shift_cm⁻¹": -816.4, "ratio_of_H's_to_D's": 1.367}, {"change": "¹⁵N in place of ¹⁴N at N#2", "wavenumber_cm⁻¹": 3037, "shift_cm⁻¹": -6.5}], "anharmonic_in_r²SCAN": {"fundamental_cm⁻¹": 2795, "change_from_the_harmonic_%": -8.1, "first_overtone_cm⁻¹": 5314, "fundamental_with_D_cm⁻¹": 2097, "ratio_of_H's_to_D's": 1.333, "change_in_N#2–H#1_in_Å_and_energy_in_eV": ["-0.276 2.577", "-0.138 0.435", "0.000 0.000", "0.138 0.218", "0.276 0.619", "0.414 0.993", "0.552 1.266"], "notes": ["Of the terms that are left out, the neighbours' giving way to its mean pull would by itself lower it by roughly 2%."]}, "by_method_cm⁻¹": {"r²SCAN": 3043, "HSE06": 3054, "PBEsol": 2838, "RPBE": 2977}, "methods'_range_as_%_of_their_mean": 7.3}, {"r²SCAN_wavenumber_cm⁻¹": 1357, "degeneracy": 1, "lies": "3% above the host's phonon bands, but so near them that the longest longitudinal optical waves, which the cell lacks, may reach it", "motion": "H#1 moves across its bond to N#2: a bend, or wag.", "shares_of_its_kinetic_energy": {"H#1": 0.77, "N#2": 0.08}, "moves_for_a_longest_of_1": {"H#1": "0.31 -0.79 0.53", "N#2": "-0.02 0.07 -0.04"}, "direction_of_H#1's_move": "20° from a ⟨111⟩ direction", "isotopes_in_r²SCAN": [{"change": "D in place of H at H#1", "no_value": "It then mixes with other modes, or no longer counts as local."}], "by_method_cm⁻¹": {"r²SCAN": 1357, "HSE06": 1394, "PBEsol": 1266, "RPBE": 1291}, "methods'_range_as_%_of_their_mean": 9.6}], "light_atoms_in_r²SCAN": [{"atom": "H#1", "neighbours_Å": {"N#2": 1.038}, "nearest_N_O_or_F_that_it_faces": "N#3, at 1.91 Å from it and 2.71 Å from N#2, with an angle of 131° at the H", "principal_axes": [{"axis": "-0.57 -0.58 -0.58", "force_constant_eV/Å²": 32.2, "own_wavenumber_cm⁻¹": 2946, "quartiles_cm⁻¹": [3040, 3040, 3040]}, {"axis": "0.30 -0.80 0.51", "force_constant_eV/Å²": 6.03, "own_wavenumber_cm⁻¹": 1275, "quartiles_cm⁻¹": [1360, 1360, 1360]}, {"axis": "-0.76 0.12 0.64", "force_constant_eV/Å²": 3.83, "own_wavenumber_cm⁻¹": 1016, "quartiles_cm⁻¹": [850, 1050, 1200]}], "harmonic_zero_point_energy_saved_by_D_meV": 92}], "bonds_by_method_Å": {"H#1–N#2": {"r²SCAN": 1.038, "HSE06": 1.04, "PBEsol": 1.06, "RPBE": 1.045}, "H#1···N#3": {"r²SCAN": 1.914, "HSE06": 1.926, "PBEsol": 1.903, "RPBE": 1.91}}, "host_crystal": {"primitive_cell_Å": ["1.8049 -1.8049 0.0000", "-1.8049 0.0000 -1.8049", "1.8049 1.8049 0.0000"], "supercell_matrices": {"96 sites": [[2, -2, 0], [4, 3, 3], [-2, 1, 3]]}}, "run_times": ["r²SCAN relaxation, force constants and local modes, in VASP, in the small cell (96 atoms): 2,877 s on 16 vCPUs (AMD EPYC).", "HSE06 relaxation and displacements, in VASP, in the small cell (96 atoms): 1,233 s on 32 vCPUs (AMD EPYC).", "PBEsol relaxation and displacements, in VASP, in the small cell (96 atoms): 445 s on 16 vCPUs (AMD EPYC).", "RPBE relaxation and displacements, in VASP, in the small cell (96 atoms): 463 s on 16 vCPUs (Intel Xeon).", "r²SCAN single point at another spin, in VASP, in the small cell (96 atoms): 93 s on 16 vCPUs (AMD EPYC)."]}